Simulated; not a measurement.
{"material": "R-3m GeSb₂Te₄(0001) on I4/mmm Bi₂O₂Se(103)", "family": "junctions of semiconductors and insulators", "design": {"substrate": "Bi2O2Se", "film": "GeSb2Te4", "fit": 1}, "method": "One abrupt interface between two stoichiometric slabs in vacuum, at 0 K, with the film strained to the substrate. Indices are on the axes of each space group's standard setting. Each crystal was relaxed beforehand in r²SCAN+rVV10 in VASP. The learned potential PET-MAD ranked its faces and endings, and with D3 chose the arrangement, and but for magnetic metals and some other magnets set the film's thinning and inner displacements and each slab's far face, which DFT holds as they are. r²SCAN+rVV10 in our DFT code (PAW, 480 eV, dipole correction) relaxed up to 6 Å on each side of the interface, and the same atoms of each slab alone, for up to three pairs of endings. The values are those of the pair with the highest work of separation less the cost of its two cuts, which is the potential's less what the bare slabs gain in DFT. Band edges are those of the unstrained bulk crystals in HSE06, plus any spin–orbit shift, lined up by the atoms' potentials in each slab's middle, and followed to the interface along any field there. The spin–orbit shifts of Bi₂O₂Se and GeSb₂Te₄ are HSE06's own, on that build. They're how far the whole zone's edges move, against the mean potential, when the coupling is turned on.", "check_against_measurements": {"summary": "The valence offsets were compared with published measurements on 103 pairs, whatever face was measured, and the conduction offsets on 40, many of them derived from measured gaps. They were 0.91 and 0.93 eV off (root mean square). Half of the valence offsets were within 0.38 eV, but 19 missed by over 1 eV, and the worst by 3.9 eV. Sorted afterwards, those with a face that is said to be made neutral by a partly filled plane, or with a warning of a field, did no better than predicting no change, and those with a gap of over 6 eV were about 1.2 eV off. The work and the dipole are unchecked. About a fifth of the library was added after this comparison: most of its magnets, ordered alloys and semimetals, every crystal of over 24 atoms, and those with Pr, Nd or a noble gas.", "properties": {"valence offset": {"bar": "missed, with a mean error in a change of 0.92 eV, against a bar of 0.35 and 1.76 for predicting no change", "least_change_taken_as_resolved": "0.95 eV"}, "conduction offset": {"bar": "missed, with a mean error in a change of 0.70 eV, against a bar of 0.35 and 1.42 for predicting no change", "least_change_taken_as_resolved": "0.95 eV"}}}, "known_limit": "Our DFT code often warns that a k-mesh, which is shifted off Γ, lacks the crystal's symmetry. For 107 bulk crystals with that warning, the HSE06 gaps were within 0.1 eV of VASP's. Its effect on the slabs is untested.", "warnings": ["GeSb₂Te₄ is a small ordered cell, which stands for a crystal whose mixed atoms are usually disordered. Its gap and band edges may differ from a random one's by a few tenths of an eV.", "Nothing tests how far the two crystals would react in time, or whether this interface could be grown. Other faces, endings or oxygen contents can give very different values."], "caution": "Some of these results are doubtful; see the notes after them.", "substrate": {"formula": "Bi2O2Se", "space_group": "I4/mmm", "lattice_lengths_A": [3.884, 3.884, 12.224], "face": "(103)", "cells_in_the_ending": 1, "outer_planes_before_relaxing": "O, BiSe at 0.6 Å, Bi at 0.9 Å, O at 1.4 Å", "on_the_relaxed_bare_face": "each element's outermost atom lies at a depth of 0.0 Å for O, 0.6 Å for Bi and 0.8 Å for Se", "hse06_gap_eV": 0.86, "r2scan_rvv10_gap_without_spin_orbit_coupling_eV": 0.85, "spin_orbit_coupling_included": true, "bare_ionisation_energy_eV": 5.48, "bare_electron_affinity_eV": 4.62}, "film": {"formula": "GeSb2Te4", "space_group": "R-3m", "lattice_lengths_A": [4.26, 4.26, 41.25], "face": "(0001)", "cells_in_the_ending": 1, "outer_planes_before_relaxing": "Te, Sb at 1.7 Å", "on_the_relaxed_bare_face": "each element's outermost atom lies at a depth of 0.0 Å for Te, 1.7 Å for Sb and 5.3 Å for Ge", "note": "The lattice lengths are the unstrained crystal's, and the bare levels the strained film's.", "hse06_gap_eV": 0.12, "r2scan_rvv10_gap_without_spin_orbit_coupling_eV": 0.31, "spin_orbit_coupling_included": true, "bare_ionisation_energy_eV": 4.69, "bare_electron_affinity_eV": 4.57}, "fit": "6 cells of GeSb₂Te₄(0001) on 3 of Bi₂O₂Se(103), with [2-1-10] along [3-1-1], in 98.4 Å² and 204 atoms; the film is strained by +4.2% and +0.1% in the plane and −2.5% along its normal", "values": {"valence_offset_eV": 0.78, "conduction_offset_eV": 0.05, "work_of_separation_J_per_m2": 0.38, "shortest_distance_across_A": 3.19, "interface_dipole_eV": -0.01, "alignment": "between types I and II, as the two conduction edges are nearly level"}, "standard_errors": {}, "definitions": {"valence_offset_eV": "The film's valence edge less the substrate's.", "conduction_offset_eV": "The film's conduction edge less the substrate's.", "work_of_separation_J_per_m2": "The energy to part the interface into two relaxed slabs, with the film still strained.", "shortest_distance_across_A": "The shortest distance between an atom of the substrate and one of the film.", "interface_dipole_eV": "How far joining raises the film's levels against the substrate's, from where a common vacuum level puts them."}, "search": ["the learned potential PET-MAD, with D3's dispersion, relaxed 32 placings, and has a work of separation of 0.37 J/m² for this one", "Bi₂O₂Se ends, before relaxing and in one cell of its face, in O, BiSe at 0.6 Å, Bi at 0.9 Å, O at 1.4 Å", "GeSb₂Te₄ ends, before relaxing and in one cell of its face, in Te, Sb at 1.7 Å"], "other_endings": [], "bonding": "shortest distance across 3.19 Å (Te–O, the film's atom first); contacts within 1.17 times their covalent radii and 0.7 Å of both atoms' shortest: none", "structure": {"cell_A": [[1.942, 8.444, 0.0], [-11.653, 0.0, 0.0], [0.0, 0.0, 60.48]], "symbols": "O Bi Se Bi O O Bi Se Bi O O Bi Se Bi O O Bi Se Bi O O Bi Se Bi O O Bi Se Bi O O Bi Se Bi O O Bi Se Bi O O Bi Se Bi O O Bi Se Bi O O Bi Se Bi O O Bi Se Bi O O Bi Se Bi O O Bi Se Bi O O Bi Se Bi O O Bi Se Bi O O Bi Se Bi O O Bi Se Bi O O Bi Se Bi O O Bi Se Bi O O Bi Se Bi O O Bi Se Bi O O Bi Se Bi O O Bi Se Bi O Te Sb Te Ge Te Sb Te Te Sb Te Ge Te Sb Te Te Sb Te Ge Te Sb Te Te Sb Te Ge Te Sb Te Te Sb Te Ge Te Sb Te Te Sb Te Ge Te Sb Te Te Sb Te Ge Te Sb Te Te Sb Te Ge Te Sb Te Te Sb Te Ge Te Sb Te Te Sb Te Ge Te Sb Te Te Sb Te Ge Te Sb Te Te Sb Te Ge Te Sb Te", "substrate_atoms": 120, "positions_from_the_learned_potential_A": [[-5.86, 6.69, 6.57], [-5.85, 4.45, 7.1], [-7.78, 1.99, 7.37], [-7.85, 7.52, 7.41], [-7.79, 5.38, 7.91], [-5.84, 4.14, 9.3], [-5.83, 1.85, 9.7], [-5.8, 7.63, 9.93], [-7.78, 4.98, 10.25], [-7.78, 2.8, 10.72], [-5.83, 1.41, 12.08], [-7.77, 7.6, 12.62], [-5.83, 4.96, 12.78], [-7.77, 2.32, 12.95], [-7.77, 0.07, 13.49], [-7.77, 7.17, 14.89], [-7.77, 4.92, 15.43], [-5.83, 2.28, 15.6], [-5.83, 8.08, 15.76], [-5.83, 5.83, 16.3], [-7.77, 4.49, 17.7], [-7.77, 2.24, 18.24], [-7.77, 8.04, 18.41], [-5.83, 5.4, 18.58], [-5.83, 3.15, 19.11], [-7.77, 1.81, 20.52], [-5.83, 8.0, 21.05], [-7.77, 5.36, 21.22], [-5.83, 2.72, 21.39], [-5.83, 0.47, 21.92], [-5.83, 7.53, 23.29], [-5.78, 5.34, 23.78], [-7.85, 2.67, 24.08], [-5.77, 0.03, 24.29], [-7.75, 6.19, 24.71], [-5.78, 4.95, 26.09], [-5.64, 2.77, 26.61], [-5.84, 8.3, 26.69], [-7.69, 5.87, 26.93], [-7.67, 3.61, 27.42], [-1.97, 6.69, 6.57], [-1.97, 4.45, 7.1], [-3.9, 1.99, 7.37], [-3.96, 7.52, 7.41], [-3.9, 5.38, 7.91], [-1.95, 4.14, 9.3], [-1.95, 1.85, 9.7], [-1.92, 7.63, 9.93], [-3.9, 4.98, 10.25], [-3.89, 2.8, 10.72], [-1.94, 1.41, 12.08], [-3.88, 7.6, 12.62], [-1.94, 4.96, 12.78], [-3.88, 2.32, 12.95], [-3.88, 0.07, 13.49], [-3.88, 7.17, 14.89], [-3.88, 4.92, 15.43], [-1.94, 2.28, 15.6], [-1.94, 8.08, 15.76], [-1.94, 5.83, 16.3], [-3.88, 4.49, 17.7], [-3.88, 2.24, 18.24], [-3.88, 8.04, 18.41], [-1.94, 5.4, 18.58], [-1.94, 3.15, 19.11], [-3.88, 1.81, 20.52], [-1.94, 8.0, 21.05], [-3.88, 5.36, 21.22], [-1.94, 2.72, 21.39], [-1.94, 0.47, 21.92], [-1.94, 7.53, 23.29], [-1.9, 5.33, 23.78], [-3.96, 2.67, 24.05], [-1.91, 0.03, 24.3], [-3.86, 6.19, 24.7], [-1.89, 4.92, 26.1], [-1.75, 2.76, 26.64], [-1.94, 8.34, 26.63], [-3.82, 5.87, 26.92], [-3.85, 3.64, 27.44], [-9.74, 6.69, 6.57], [-9.73, 4.45, 7.1], [-0.01, 1.99, 7.37], [-0.08, 7.52, 7.41], [-0.02, 5.38, 7.91], [-9.72, 4.14, 9.3], [-9.72, 1.85, 9.7], [-9.69, 7.63, 9.93], [-0.01, 4.98, 10.25], [-0.01, 2.8, 10.72], [-9.71, 1.41, 12.08], [-0.0, 7.6, 12.62], [-9.71, 4.96, 12.78], [-0.0, 2.32, 12.95], [-0.0, 0.07, 13.49], [-0.0, 7.17, 14.89], [-0.0, 4.92, 15.43], [-9.71, 2.28, 15.6], [-9.71, 8.08, 15.76], [-9.71, 5.83, 16.3], [-0.0, 4.49, 17.7], [-0.0, 2.24, 18.24], [-0.0, 8.04, 18.41], [-9.71, 5.4, 18.58], [-9.71, 3.15, 19.11], [-0.0, 1.81, 20.52], [-9.71, 8.0, 21.05], [0.0, 5.36, 21.22], [-9.71, 2.72, 21.39], [-9.71, 0.47, 21.92], [-9.69, 7.53, 23.29], [-9.67, 5.34, 23.77], [-0.07, 2.67, 24.08], [-9.68, 0.02, 24.28], [0.03, 6.18, 24.69], [-9.65, 4.92, 26.08], [-9.49, 2.77, 26.58], [1.91, 8.32, 26.64], [0.08, 5.83, 26.91], [0.09, 3.6, 27.44], [-8.8, 1.76, 53.91], [-6.33, 1.32, 52.25], [-7.08, 3.7, 50.28], [-8.81, 1.88, 48.65], [-6.33, 1.41, 46.99], [-6.11, 8.0, 45.03], [-8.81, 1.91, 43.37], [-6.33, 1.37, 40.52], [-7.09, 3.73, 38.87], [-8.81, 1.87, 36.9], [-6.33, 1.41, 35.24], [-6.09, 8.07, 33.6], [-8.8, 1.93, 31.63], [-6.3, 1.51, 29.94], [-1.36, 0.35, 53.91], [-8.59, 8.36, 52.25], [0.37, 2.3, 50.28], [-1.37, 0.47, 48.65], [-10.53, 0.0, 46.99], [1.33, 6.59, 45.03], [-1.36, 0.5, 43.37], [-8.59, 8.4, 40.52], [0.36, 2.32, 38.87], [-1.36, 0.46, 36.9], [-10.54, 0.0, 35.24], [1.33, 6.61, 33.64], [-1.28, 0.6, 31.64], [-10.49, 0.18, 29.94], [-3.62, 7.38, 53.91], [-1.15, 6.95, 52.25], [-3.84, 0.89, 50.28], [-3.63, 7.51, 48.65], [-1.15, 7.04, 46.99], [-2.87, 5.19, 45.03], [-3.63, 7.54, 43.37], [-1.15, 6.99, 40.52], [-3.85, 0.92, 38.87], [-3.63, 7.5, 36.9], [-1.15, 7.04, 35.24], [-2.89, 5.23, 33.62], [-3.63, 7.59, 31.65], [-1.17, 7.12, 30.0], [-7.83, 5.98, 53.91], [-5.36, 5.55, 52.25], [-6.11, 7.93, 50.28], [-7.84, 6.1, 48.65], [-5.35, 5.63, 46.99], [-7.08, 3.78, 45.03], [-7.84, 6.13, 43.37], [-5.35, 5.59, 40.52], [-6.12, 7.95, 38.87], [-7.84, 6.09, 36.9], [-5.36, 5.63, 35.24], [-7.07, 3.84, 33.61], [-7.89, 6.21, 31.67], [-5.42, 5.72, 30.03], [-0.38, 4.57, 53.91], [-9.56, 4.14, 52.25], [1.34, 6.52, 50.28], [-0.4, 4.69, 48.65], [-9.56, 4.23, 46.99], [0.36, 2.37, 45.03], [-0.39, 4.73, 43.37], [-9.56, 4.18, 40.52], [1.33, 6.54, 38.87], [-0.39, 4.68, 36.9], [-9.57, 4.22, 35.24], [0.38, 2.36, 33.6], [-0.39, 4.83, 31.65], [-9.59, 4.43, 30.02], [-4.59, 3.16, 53.91], [-2.12, 2.73, 52.25], [-2.87, 5.11, 50.28], [-4.61, 3.29, 48.65], [-2.12, 2.82, 46.99], [-3.85, 0.96, 45.03], [-4.6, 3.32, 43.37], [-2.12, 2.77, 40.52], [-2.88, 5.14, 38.87], [-4.6, 3.27, 36.9], [-2.12, 2.82, 35.24], [-3.84, 0.97, 33.59], [-4.65, 3.31, 31.61], [-2.11, 2.9, 30.04]], "relaxed_positions_A": [[-5.86, 6.69, 6.57], [-5.85, 4.45, 7.1], [-7.78, 1.99, 7.37], [-7.85, 7.52, 7.41], [-7.79, 5.38, 7.91], [-5.84, 4.14, 9.3], [-5.83, 1.85, 9.7], [-5.8, 7.63, 9.93], [-7.78, 4.98, 10.25], [-7.78, 2.8, 10.72], [-5.83, 1.41, 12.08], [-7.77, 7.6, 12.62], [-5.83, 4.96, 12.78], [-7.77, 2.32, 12.95], [-7.77, 0.07, 13.49], [-7.77, 7.17, 14.89], [-7.77, 4.92, 15.43], [-5.83, 2.28, 15.6], [-5.83, 8.08, 15.76], [-5.83, 5.83, 16.3], [-7.77, 4.49, 17.7], [-7.77, 2.24, 18.24], [-7.77, 8.04, 18.41], [-5.83, 5.4, 18.58], [-5.83, 3.15, 19.11], [-7.77, 1.81, 20.52], [-5.83, 8.0, 21.05], [-7.77, 5.36, 21.22], [-5.83, 2.72, 21.39], [-5.83, 0.47, 21.92], [-5.83, 7.53, 23.3], [-5.79, 5.36, 23.79], [-7.85, 2.67, 24.11], [-5.78, 0.03, 24.27], [-7.75, 6.19, 24.72], [-5.79, 4.95, 26.09], [-5.64, 2.8, 26.62], [-5.83, 8.26, 26.71], [-7.69, 5.9, 26.93], [-7.67, 3.61, 27.47], [-1.97, 6.69, 6.57], [-1.97, 4.45, 7.1], [-3.9, 1.99, 7.37], [-3.96, 7.52, 7.41], [-3.9, 5.38, 7.91], [-1.95, 4.14, 9.3], [-1.95, 1.85, 9.7], [-1.92, 7.63, 9.93], [-3.9, 4.98, 10.25], [-3.89, 2.8, 10.72], [-1.94, 1.41, 12.08], [-3.88, 7.6, 12.62], [-1.94, 4.96, 12.78], [-3.88, 2.32, 12.95], [-3.88, 0.07, 13.49], [-3.88, 7.17, 14.89], [-3.88, 4.92, 15.43], [-1.94, 2.28, 15.6], [-1.94, 8.08, 15.76], [-1.94, 5.83, 16.3], [-3.88, 4.49, 17.7], [-3.88, 2.24, 18.24], [-3.88, 8.04, 18.41], [-1.94, 5.4, 18.58], [-1.94, 3.15, 19.11], [-3.88, 1.81, 20.52], [-1.94, 8.0, 21.05], [-3.88, 5.36, 21.22], [-1.94, 2.72, 21.39], [-1.94, 0.47, 21.92], [-1.94, 7.53, 23.29], [-1.9, 5.34, 23.78], [-3.96, 2.67, 24.08], [-1.92, 0.02, 24.28], [-3.86, 6.19, 24.71], [-1.89, 4.92, 26.09], [-1.75, 2.78, 26.62], [-1.93, 8.32, 26.64], [-3.82, 5.89, 26.92], [-3.85, 3.64, 27.46], [-9.74, 6.69, 6.57], [-9.73, 4.45, 7.1], [-0.01, 1.99, 7.37], [-0.08, 7.52, 7.41], [-0.02, 5.38, 7.91], [-9.72, 4.14, 9.3], [-9.72, 1.85, 9.7], [-9.69, 7.63, 9.93], [-0.01, 4.98, 10.25], [-0.01, 2.8, 10.72], [-9.71, 1.41, 12.08], [0.0, 7.6, 12.62], [-9.71, 4.96, 12.78], [0.0, 2.32, 12.95], [0.0, 0.07, 13.49], [0.0, 7.17, 14.89], [0.0, 4.92, 15.43], [-9.71, 2.28, 15.6], [-9.71, 8.08, 15.76], [-9.71, 5.83, 16.3], [0.0, 4.49, 17.7], [0.0, 2.24, 18.24], [0.0, 8.04, 18.41], [-9.71, 5.4, 18.58], [-9.71, 3.15, 19.11], [0.0, 1.81, 20.52], [-9.71, 8.0, 21.05], [0.0, 5.36, 21.22], [-9.71, 2.72, 21.39], [-9.71, 0.47, 21.92], [-9.69, 7.53, 23.29], [-9.67, 5.35, 23.78], [-0.07, 2.66, 24.11], [-9.69, 0.02, 24.26], [0.02, 6.18, 24.7], [-9.66, 4.91, 26.08], [-9.49, 2.79, 26.61], [1.92, 8.27, 26.65], [0.07, 5.85, 26.91], [0.07, 3.6, 27.46], [-8.79, 1.76, 53.96], [-6.32, 1.33, 52.3], [-7.07, 3.71, 50.33], [-8.81, 1.89, 48.7], [-6.32, 1.42, 47.04], [-6.1, 8.01, 45.07], [-8.8, 1.92, 43.42], [-6.32, 1.37, 40.57], [-7.08, 3.74, 38.92], [-8.8, 1.88, 36.95], [-6.32, 1.42, 35.29], [-6.1, 8.07, 33.62], [-8.77, 1.92, 31.64], [-6.32, 1.49, 29.95], [-1.35, 0.36, 53.96], [-8.59, 8.37, 52.3], [0.38, 2.31, 50.33], [-1.36, 0.48, 48.7], [-10.53, 0.01, 47.04], [1.34, 6.6, 45.07], [-1.36, 0.51, 43.42], [-8.58, 8.41, 40.57], [0.37, 2.33, 38.92], [-1.35, 0.47, 36.95], [-10.53, 0.01, 35.29], [1.32, 6.6, 33.66], [-1.26, 0.61, 31.67], [-10.5, 0.18, 29.94], [-3.61, 7.39, 53.96], [-1.14, 6.96, 52.3], [-3.83, 0.9, 50.33], [-3.63, 7.52, 48.7], [-1.14, 7.05, 47.04], [-2.87, 5.2, 45.07], [-3.62, 7.55, 43.42], [-1.14, 7.0, 40.57], [-3.84, 0.92, 38.92], [-3.62, 7.5, 36.95], [-1.14, 7.05, 35.29], [-2.9, 5.22, 33.65], [-3.61, 7.58, 31.68], [-1.18, 7.13, 30.0], [-7.82, 5.99, 53.96], [-5.35, 5.56, 52.3], [-6.1, 7.94, 50.33], [-7.83, 6.11, 48.7], [-5.35, 5.64, 47.04], [-7.07, 3.79, 45.07], [-7.83, 6.14, 43.42], [-5.35, 5.6, 40.57], [-6.11, 7.96, 38.92], [-7.83, 6.1, 36.95], [-5.35, 5.64, 35.29], [-7.08, 3.84, 33.64], [-7.87, 6.2, 31.69], [-5.43, 5.72, 30.03], [-0.38, 4.58, 53.96], [-9.56, 4.15, 52.3], [1.35, 6.53, 50.33], [-0.39, 4.7, 48.7], [-9.55, 4.23, 47.04], [0.37, 2.38, 45.07], [-0.38, 4.74, 43.42], [-9.55, 4.19, 40.57], [1.34, 6.55, 38.92], [-0.38, 4.69, 36.95], [-9.56, 4.23, 35.29], [0.36, 2.35, 33.63], [-0.38, 4.84, 31.67], [-9.6, 4.44, 30.01], [-4.58, 3.17, 53.96], [-2.11, 2.74, 52.3], [-2.86, 5.12, 50.33], [-4.6, 3.3, 48.7], [-2.11, 2.83, 47.04], [-3.84, 0.97, 45.07], [-4.59, 3.33, 43.42], [-2.11, 2.78, 40.57], [-2.87, 5.15, 38.92], [-4.59, 3.28, 36.95], [-2.12, 2.83, 35.29], [-3.85, 0.97, 33.62], [-4.64, 3.31, 31.64], [-2.12, 2.91, 30.05]], "largest_force_eV_per_A": 0.059}, "notes_on_the_results": {"warnings": ["Spin–orbit coupling may close or invert GeSb₂Te₄'s gap, so its edges may be out by a few tenths of an eV.", "The comparison with measurements had no search of the whole zone, and took every spin–orbit shift from r²SCAN, so it doesn't test how the edges of Bi₂O₂Se and GeSb₂Te₄ are found here."]}, "run_times": ["structure search with the learned potential PET-MAD and D3 (204 atoms): 431 s on 16 vCPUs (AMD EPYC).", "r²SCAN+rVV10 potentials and edges of a bulk crystal in our DFT code, 2 runs (5 to 7 atoms): 5 to 18 s each on 16 vCPUs (AMD EPYC, Intel Xeon).", "HSE06 band edges of a bulk crystal in our DFT code, 2 runs (5 to 7 atoms): 6 to 31 s each on 16 vCPUs (AMD EPYC).", "r²SCAN+rVV10 relaxation of a slab in our DFT code, 3 runs (84 to 204 atoms): 106 to 1,936 s each on 16 vCPUs (AMD EPYC, Intel Xeon).", "r²SCAN+rVV10 single point of a slab in our DFT code, 3 runs (84 to 204 atoms): 162 to 2,056 s each on 16 vCPUs (Intel Xeon).", "HSE06 band edges of Bi₂O₂Se, at listed points and over the zone, in our DFT code (5 atoms): 14 s on 16 vCPUs (AMD EPYC).", "HSE06 band edges of Bi₂O₂Se over the zone, without and with spin–orbit coupling, each started from r²SCAN, in our DFT code (5 atoms): 34 s on 16 vCPUs (Intel Xeon).", "HSE06 band edges of GeSb₂Te₄, at listed points and over the zone, in our DFT code (7 atoms): 35 s on 16 vCPUs (Intel Xeon).", "HSE06 band edges of GeSb₂Te₄ over the zone, without and with spin–orbit coupling, each started from r²SCAN, in our DFT code (7 atoms): 131 s on 16 vCPUs (Intel Xeon)."]}